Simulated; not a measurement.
{"series": "Ordered monolayers: R = octadecyl; bare Cu(100); 3.94 molecules per nm²", "what_changes": "the head", "about": "These values are gathered from the members' own records, and the series may have further members that aren't given here. A pair of members is compared in the methods that have both. The methods disagree on it if two put it in opposite orders, each by more than any stated margin, and it's otherwise too close to tell if one is within that margin. Signs are counted likewise. A percentage is null where the mean size is within the margin. Agreement between methods doesn't show that they're right.", "quantities": [{"quantity": "the energy of the equation, per molecule, in eV", "methods_and_checks": ["Plane-wave PAW DFT in VASP 6.6.1, at 0 K with no vibrations. rev-vdW-DF2 relaxed the structures, and r²SCAN+rVV10, optB88-vdW and BEEF-vdW are single points on those. These calculations missed our marks against measured monolayers, as their changes of work function are off by 69 to 87%, mostly too negative, and their energies are unchecked. A second, harder search of 55 random layers found a packing over 0.1 eV lower for 3 of them, by up to 0.3 eV (16%). It moved their changes of work function, which depend strongly on the packing, by about 0.14 eV (12%) on average, and by up to 1.6 eV."], "members": [{"member": "R–COOH → RCOO* + ½ H₂", "rev-vdW-DF2": -2.41, "r²SCAN+rVV10": -2.73, "optB88-vdW": -3.16, "BEEF-vdW": -1.74}, {"member": "R–C≡CH → RCC* + ½ H₂", "rev-vdW-DF2": -2.58, "r²SCAN+rVV10": -2.92, "optB88-vdW": -3.1, "BEEF-vdW": -1.73}, {"member": "R–NH₂ → RNH₂*", "rev-vdW-DF2": -2.18, "r²SCAN+rVV10": -2.37, "optB88-vdW": -2.83, "BEEF-vdW": -1.46}, {"member": "R–OH → RO* + ½ H₂", "rev-vdW-DF2": -1.86, "r²SCAN+rVV10": -2.08, "optB88-vdW": -2.54, "BEEF-vdW": -1.25}, {"member": "R–PO(OH)₂ → RPO₃* + H₂", "rev-vdW-DF2": -2.69, "r²SCAN+rVV10": -3.1, "optB88-vdW": -3.44, "BEEF-vdW": -2.08}, {"member": "R–PO(OH)₂ → RPO₃H* + ½ H₂", "rev-vdW-DF2": -3.06, "r²SCAN+rVV10": -3.41, "optB88-vdW": -3.83, "BEEF-vdW": -2.26}, {"member": "R–SH → RS* + ½ H₂", "rev-vdW-DF2": -2.91, "r²SCAN+rVV10": -3.24, "optB88-vdW": -3.5, "BEEF-vdW": -2.13}, {"member": "R–SO₃H → RSO₃* + ½ H₂", "rev-vdW-DF2": -2.76, "r²SCAN+rVV10": -3.12, "optB88-vdW": -3.54, "BEEF-vdW": -2.03}], "agreement": {"margin": 0.1, "all methods": {"on_each_member's_sign": {"agree": 8, "disagree": 0}, "on_each_pair's_order": {"agree": 24, "disagree": 0, "too_close_to_tell": 4}}, "r²SCAN+rVV10 against rev-vdW-DF2": {"on_each_member's_sign": {"agree": 8, "disagree": 0}, "on_each_pair's_order": {"agree": 27, "disagree": 0, "too_close_to_tell": 1}, "mean_difference": -0.315, "mean_absolute_difference_as_percent_of_the_mean_size": 12.3, "mean_absolute_difference_in_changes_between_members_as_percent_of_their_mean_size": 17.7}, "optB88-vdW against rev-vdW-DF2": {"on_each_member's_sign": {"agree": 8, "disagree": 0}, "on_each_pair's_order": {"agree": 24, "disagree": 0, "too_close_to_tell": 4}, "mean_difference": -0.686, "mean_absolute_difference_as_percent_of_the_mean_size": 26.8, "mean_absolute_difference_in_changes_between_members_as_percent_of_their_mean_size": 23.4}, "BEEF-vdW against rev-vdW-DF2": {"on_each_member's_sign": {"agree": 8, "disagree": 0}, "on_each_pair's_order": {"agree": 24, "disagree": 0, "too_close_to_tell": 4}, "mean_difference": 0.721, "mean_absolute_difference_as_percent_of_the_mean_size": 28.2, "mean_absolute_difference_in_changes_between_members_as_percent_of_their_mean_size": 22.5}}}, {"quantity": "the change of work function, in eV", "methods_and_checks": ["Plane-wave PAW DFT in VASP 6.6.1, at 0 K with no vibrations. rev-vdW-DF2 relaxed the structures, and r²SCAN+rVV10, optB88-vdW and BEEF-vdW are single points on those. These calculations missed our marks against measured monolayers, as their changes of work function are off by 69 to 87%, mostly too negative, and their energies are unchecked. A second, harder search of 55 random layers found a packing over 0.1 eV lower for 3 of them, by up to 0.3 eV (16%). It moved their changes of work function, which depend strongly on the packing, by about 0.14 eV (12%) on average, and by up to 1.6 eV."], "members": [{"member": "R–COOH → RCOO* + ½ H₂", "rev-vdW-DF2": -0.86, "r²SCAN+rVV10": -0.9, "optB88-vdW": -0.83, "BEEF-vdW": -0.7}, {"member": "R–C≡CH → RCC* + ½ H₂", "rev-vdW-DF2": -1.54, "r²SCAN+rVV10": -1.59, "optB88-vdW": -1.58, "BEEF-vdW": -1.43}, {"member": "R–NH₂ → RNH₂*", "rev-vdW-DF2": -2.4, "r²SCAN+rVV10": -2.46, "optB88-vdW": -2.41, "BEEF-vdW": -2.36}, {"member": "R–OH → RO* + ½ H₂", "rev-vdW-DF2": -0.68, "r²SCAN+rVV10": -0.68, "optB88-vdW": -0.64, "BEEF-vdW": -0.51}, {"member": "R–PO(OH)₂ → RPO₃* + H₂", "rev-vdW-DF2": -0.07, "r²SCAN+rVV10": -0.01, "optB88-vdW": -0.02, "BEEF-vdW": 0.17}, {"member": "R–PO(OH)₂ → RPO₃H* + ½ H₂", "rev-vdW-DF2": -1.45, "r²SCAN+rVV10": -1.47, "optB88-vdW": -1.45, "BEEF-vdW": -1.28}, {"member": "R–SH → RS* + ½ H₂", "rev-vdW-DF2": -1.51, "r²SCAN+rVV10": -1.55, "optB88-vdW": -1.52, "BEEF-vdW": -1.37}, {"member": "R–SO₃H → RSO₃* + ½ H₂", "rev-vdW-DF2": 0.21, "r²SCAN+rVV10": 0.2, "optB88-vdW": 0.21, "BEEF-vdW": 0.39}], "agreement": {"margin": 0.3, "all methods": {"on_each_member's_sign": {"agree": 6, "disagree": 0, "too_close_to_tell": 2}, "on_each_pair's_order": {"agree": 23, "disagree": 0, "too_close_to_tell": 5}}, "r²SCAN+rVV10 against rev-vdW-DF2": {"on_each_member's_sign": {"agree": 6, "disagree": 0, "too_close_to_tell": 2}, "on_each_pair's_order": {"agree": 23, "disagree": 0, "too_close_to_tell": 5}, "mean_difference": -0.02, "mean_absolute_difference_as_percent_of_the_mean_size": 3.2, "mean_absolute_difference_in_changes_between_members_as_percent_of_their_mean_size": 4.2}, "optB88-vdW against rev-vdW-DF2": {"on_each_member's_sign": {"agree": 6, "disagree": 0, "too_close_to_tell": 2}, "on_each_pair's_order": {"agree": 23, "disagree": 0, "too_close_to_tell": 5}, "mean_difference": 0.0075, "mean_absolute_difference_as_percent_of_the_mean_size": 2.1, "mean_absolute_difference_in_changes_between_members_as_percent_of_their_mean_size": 3.5}, "BEEF-vdW against rev-vdW-DF2": {"on_each_member's_sign": {"agree": 6, "disagree": 0, "too_close_to_tell": 2}, "on_each_pair's_order": {"agree": 23, "disagree": 0, "too_close_to_tell": 5}, "mean_difference": 0.151, "mean_absolute_difference_as_percent_of_the_mean_size": 13.9, "mean_absolute_difference_in_changes_between_members_as_percent_of_their_mean_size": 6.4}}}]}